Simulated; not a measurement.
{"title": "Ordered monolayers of R–SH (R = phenyl) on bare RuO₂(110)", "method": "Plane-wave PAW DFT in VASP 6.6.1, at 0 K with no vibrations. rev-vdW-DF2 relaxed the structures, and r²SCAN+rVV10, optB88-vdW and BEEF-vdW are single points on those. The three vdW-DFs use VASP's recommended PAW datasets at 500 eV, and r²SCAN+rVV10 harder ones at 600 eV. The single points have real-space projectors, a dipole correction and on a metal a finer mesh of k-points than the relaxations. Smearing is Gaussian, of 0.15 eV on a metal and otherwise 0.03, and energies are extrapolated to none. At each density, rigid molecules with extended chains were packed from random starts, the learned potential PET-MAD-S with D3 relaxed and varied the best of those, and DFT relaxed the lowest few. The free molecule is the lowest of up to four conformers, with its chain extended. A second search on the potential began from the lowest arrangements of the heads and their protons that it had found with ethyl tails.", "known_errors": "This kind of calculation missed our marks against measured monolayers, each of which was compared at its measured density, or else at the one with the lowest energy per molecule. For 33 layers the change of work function was off by 0.5 to 0.6 eV (69 to 87%, by the functional), mostly too negative, which is about as poor as guessing one value. Only 8 of those were measured from a clean face, and there rev-vdW-DF2 was off by 0.4 eV (56%). The tilts of 22 were off by 23° (109%), mostly too large. The thicknesses of 13 were off by 18%, and the densities of 18 by 19%, both mostly too small. The energies are unchecked. A second, harder search of 55 random layers found a packing over 0.1 eV lower for 3 of them, by up to 0.3 eV (16%). It moved their changes of work function, which depend strongly on the packing, by about 0.14 eV (12%) on average, and by up to 1.6 eV. Finer k-points moved 16 layers' energies by at most 0.02 eV (0.3% on average). The layer is a perfect crystal with at most three molecules in its cell, on a flat face. So small a cell can space the heads unevenly, which overstates a layer's crowding. A real layer has disordered chains, domains and pinholes, and may rebuild the face, as thiolates do on Cu, Ag and Au by binding adatoms. The search started from the stated form of the head, with acidic protons free to move, so another form may be lower. No barrier to forming the layer, or to its falling apart, was calculated. The energies leave out the entropy that a gas loses on binding, and any solvent, so they don't by themselves say which density forms. ", "face": {"name": "bare RuO₂(110)", "made": "The slab was cut from the bulk crystal, with 3 trilayers. The lowest is held at the bulk's places. It keeps the lattice constants of r²SCAN+rVV10, and was relaxed again in each layer's own cell.", "caveat": "This slab's lowest state is magnetic in r²SCAN+rVV10, and more weakly so in RPBE, which wasn't checked against a measurement. The values here are with no spin."}, "molecule": {"formula": "C₆H₆S", "smiles": "Sc1ccccc1", "R": "phenyl"}, "equation": "R–SH → RS* + H*", "notation": "* marks what is on the face, and a negative energy is downhill from the clean face and the gas. The H* is on one of the face's anions. A tilt is from the face's normal, and the thickness runs from the clean face's highest atom to each molecule's highest, both other than H, and is averaged over the cell's molecules. The change of work function is that of the vacuum level over the face, against that under the slab.", "layers": [{"molecules_per_nm²": 5.1, "area_per_molecule_Å²": 19.6, "molecules_in_the_cell": 2, "k_points": "7×7", "energy_of_the_equation_per_molecule_eV": {"rev-vdW-DF2": -1.95, "r²SCAN+rVV10": -2.18, "optB88-vdW": -2.12, "BEEF-vdW": -1.27}, "energy_per_area_in_rev-vdW-DF2_eV_per_nm²": -9.9, "change_of_work_function_eV": {"rev-vdW-DF2": -2.05, "r²SCAN+rVV10": -2.07, "optB88-vdW": -2.04, "BEEF-vdW": -2.0}, "work_function_of_the_clean_slab_eV": {"rev-vdW-DF2": 5.68, "r²SCAN+rVV10": 5.61, "optB88-vdW": 5.75, "BEEF-vdW": 5.78}, "tilt_of_each_tail_degrees": [30, 32], "thickness_Å": 5.1, "each_molecule's_bonds_to_the_face_Å": ["S–Ru 2.37", "S–Ru 2.34"], "packings_relaxed_with_the_potential": 346, "DFT's_other_packings_above_it_eV_per_molecule": [0.05, 0.09], "doubts": ["Some of these results are doubtful; see the notes after them."], "notes_on_the_results": {"doubts": ["A run with spin in rev-vdW-DF2, on the relaxations' k-points, kept 1.0 μB a cell, which the values leave out."]}}, {"molecules_per_nm²": 3.4, "area_per_molecule_Å²": 29.4, "molecules_in_the_cell": 2, "k_points": "5×7", "energy_of_the_equation_per_molecule_eV": {"rev-vdW-DF2": -2.25, "r²SCAN+rVV10": -2.44, "optB88-vdW": -2.42, "BEEF-vdW": -1.72}, "energy_per_area_in_rev-vdW-DF2_eV_per_nm²": -7.6, "change_of_work_function_eV": {"rev-vdW-DF2": -1.27, "r²SCAN+rVV10": -1.22, "optB88-vdW": -1.26, "BEEF-vdW": -1.18}, "work_function_of_the_clean_slab_eV": {"rev-vdW-DF2": 5.68, "r²SCAN+rVV10": 5.61, "optB88-vdW": 5.75, "BEEF-vdW": 5.78}, "tilt_of_each_tail_degrees": [39, 49], "thickness_Å": 4.2, "each_molecule's_bonds_to_the_face_Å": ["S–Ru 2.39", "S–Ru 2.27"], "packings_relaxed_with_the_potential": 346, "DFT's_other_packings_above_it_eV_per_molecule": [0.01, 0.06], "doubts": ["Some of these results are doubtful; see the notes after them."], "notes_on_the_results": {"doubts": ["A run with spin in rev-vdW-DF2, on the relaxations' k-points, kept 1.2 μB a cell, which the values leave out."]}}, {"molecules_per_nm²": 2.55, "area_per_molecule_Å²": 39.2, "molecules_in_the_cell": 1, "k_points": "7×7", "energy_of_the_equation_per_molecule_eV": {"rev-vdW-DF2": -2.56, "r²SCAN+rVV10": -2.78, "optB88-vdW": -2.74, "BEEF-vdW": -2.05}, "energy_per_area_in_rev-vdW-DF2_eV_per_nm²": -6.5, "change_of_work_function_eV": {"rev-vdW-DF2": -1.19, "r²SCAN+rVV10": -1.14, "optB88-vdW": -1.19, "BEEF-vdW": -1.12}, "work_function_of_the_clean_slab_eV": {"rev-vdW-DF2": 5.68, "r²SCAN+rVV10": 5.61, "optB88-vdW": 5.75, "BEEF-vdW": 5.78}, "tilt_of_each_tail_degrees": [54], "thickness_Å": 3.5, "each_molecule's_bonds_to_the_face_Å": ["S–Ru 2.28"], "packings_relaxed_with_the_potential": 169, "DFT's_other_packings_above_it_eV_per_molecule": [0.01, 0.04, 0.04], "doubts": ["Some of these results are doubtful; see the notes after them."], "notes_on_the_results": {"doubts": ["A run with spin in rev-vdW-DF2, on the relaxations' k-points, kept 1.1 μB a cell, which the values leave out."]}}], "between_the_densities": {"molecules_per_nm²_with_the_lowest_energy_per_molecule": {"rev-vdW-DF2": 2.55, "r²SCAN+rVV10": 2.55, "optB88-vdW": 2.55, "BEEF-vdW": 2.55}, "one_density_is_within_0.05_eV_of_the_lowest_in_every_method": true, "energy_of_each_added_molecule_eV": {"from 2.55 to 3.40 per nm²": {"rev-vdW-DF2": -1.3, "r²SCAN+rVV10": -1.4, "optB88-vdW": -1.5, "BEEF-vdW": -0.7}, "from 3.40 to 5.10 per nm²": {"rev-vdW-DF2": -1.3, "r²SCAN+rVV10": -1.7, "optB88-vdW": -1.5, "BEEF-vdW": -0.4}}, "note": "An added molecule's energy is a small difference between two layers, which magnifies their errors several times."}, "structure_of_one_layer": {"molecules_per_nm²": 5.1, "cell_Å": [[5.139, -3.485, 0.0], [3.544, 5.227, 0.0], [0.0, 0.0, 36.0]], "atoms_Å": ["O 2.57 -1.74 1.00 held", "Ru 4.34 0.87 2.23 held", "Ru 3.85 -2.61 2.23 held", "O 6.32 1.02 2.23 held", "O 4.94 -1.02 2.23 held", "O 2.57 -1.74 3.46 held", "O 4.34 0.87 4.16", "Ru 2.57 -1.74 5.38", "Ru 3.06 1.74 5.42", "O 4.54 -1.60 5.38", "O 4.14 3.34 5.39", "O 4.34 0.87 6.67", "O 5.14 -3.48 7.30", "Ru 4.38 0.89 8.69", "Ru 1.28 -0.86 8.50", "O 3.76 2.77 8.62", "O 2.38 0.71 8.64", "O 5.13 -3.46 9.81", "O 0.00 -0.00 1.00 held", "Ru 1.77 2.61 2.23 held", "Ru 1.28 -0.87 2.23 held", "O 3.75 2.76 2.23 held", "O 2.37 0.73 2.23 held", "O 0.00 -0.00 3.46 held", "O 6.91 -0.87 4.16", "Ru 5.14 -3.48 5.38", "Ru 5.63 0.00 5.41", "O 1.97 0.15 5.38", "O 6.71 1.60 5.39", "O 6.92 -0.87 6.66", "O 2.57 -1.73 7.30", "Ru 6.91 -0.90 8.68", "Ru 3.85 -2.60 8.50", "O 6.34 1.03 8.61", "O 4.94 -1.03 8.61", "O 2.55 -1.74 9.82", "S 4.43 0.53 11.03", "C 4.98 1.45 12.45", "C 4.33 1.15 13.66", "C 4.83 1.66 14.86", "C 5.97 2.46 14.88", "C 6.61 2.77 13.67", "C 6.13 2.26 12.47", "H 3.47 0.48 13.66", "H 4.32 1.40 15.79", "H 6.36 2.86 15.82", "H 7.50 3.39 13.66", "H 6.66 2.44 11.54", "S 5.33 8.15 10.99", "C 5.03 7.14 12.41", "C 4.75 5.77 12.39", "C 4.48 5.09 13.57", "C 4.53 5.75 14.80", "C 4.86 7.11 14.84", "C 5.11 7.81 13.65", "H 4.74 5.25 11.44", "H 4.23 4.03 13.53", "H 4.32 5.21 15.73", "H 4.92 7.64 15.79", "H 5.39 8.86 13.69", "H 4.69 -4.10 10.43", "H 2.98 -1.10 10.44"]}, "run_times": ["rev-vdW-DF2 relaxation of a molecule in VASP, with the learned potential PET-MAD-S choosing the steps (13 atoms): 258 s on 32 vCPUs (AMD EPYC).", "single points of a molecule in VASP, in rev-vdW-DF2, optB88-vdW, BEEF-vdW (13 atoms): 193 s on 32 vCPUs (AMD EPYC).", "single points of a molecule in VASP, in r²SCAN+rVV10 (13 atoms): 223 s on 32 vCPUs (AMD EPYC).", "search over packings with the learned potential PET-MAD-S and D3, 12 runs (54 to 80 atoms): 208 to 723 s each on 32 vCPUs (AMD EPYC, Intel Xeon).", "rev-vdW-DF2 relaxation in VASP, with the learned potential PET-MAD-S choosing the steps, 9 runs (54 to 80 atoms): 1,285 to 3,114 s each on 32 vCPUs (AMD EPYC, Intel Xeon).", "rev-vdW-DF2 relaxation in VASP, with the learned potential PET-MAD-S choosing the steps, 8 runs (36 to 49 atoms): 1,250 to 4,286 s each on 16 vCPUs (AMD EPYC, Intel Xeon).", "single points in VASP, in rev-vdW-DF2, optB88-vdW, BEEF-vdW, 5 runs (54 to 80 atoms): 2,111 to 18,534 s each on 32 vCPUs (AMD EPYC).", "single points in VASP, in r²SCAN+rVV10, 5 runs (36 to 80 atoms): 2,671 to 8,587 s each on 32 vCPUs (AMD EPYC, Intel Xeon).", "single points in VASP, in rev-vdW-DF2, with spin, 2 runs (62 to 80 atoms): 1,169 to 1,657 s each on 32 vCPUs (AMD EPYC, Intel Xeon).", "single points in VASP, in rev-vdW-DF2, optB88-vdW, BEEF-vdW, 4 runs (36 to 49 atoms): 2,293 to 4,677 s each on 16 vCPUs (AMD EPYC).", "search over packings with the learned potential PET-MAD-S and D3, 6 runs (45 to 49 atoms): 127 to 218 s each on 16 vCPUs (AMD EPYC, Intel Xeon).", "single points in VASP, in rev-vdW-DF2, with spin (49 atoms): 1,818 s on 16 vCPUs (AMD EPYC)."]}